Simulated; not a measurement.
{"series": "Pairs of Mg on a site of Ga with a defect on a site of P in zinc-blende GaP, at the charge -1", "what_changes": "the partner", "about": "These values are gathered from the members' own records, and the series may have further members that aren't given here. A pair of members is compared in the methods that have both. The methods disagree on it if two put it in opposite orders, each by more than any stated margin, and it's otherwise too close to tell if one is within that margin. Signs are counted likewise. A percentage is null where the mean size is within the margin. Agreement between methods doesn't show that they're right.", "quantities": [{"quantity": "the relaxation volume with the Fermi level tied to the valence band's edge, in Å³", "methods_and_checks": ["Plane-wave PAW DFT, from supercells' stresses, with each method on its own lattice. Against measurements, and as a share of their mean size, HSE06 missed the volumes of 12 dopants in Si, Ge, GaAs and diamond by 20% on average, the pressure shifts of 16 levels in Si, Ge, GaAs and InP by 19%, and the traceless dipoles of 6 defects in Si and diamond by 26%, with every clear sign right. Most of those levels' shifts are largely the band's own. No other host was checked, and so no oxide or nitride."], "members": [{"member": "N on a site of P", "HSE06": -16.6, "DD-r²SCAN": -15.9, "r²SCAN": -15.9}, {"member": "O on a site of P", "HSE06": -7.8, "DD-r²SCAN": -7.4, "r²SCAN": -7.6}, {"member": "a vacancy of P", "HSE06": -12.1, "DD-r²SCAN": -11.7, "r²SCAN": -12.1}], "agreement": {"margin": 0.7, "all methods": {"on_each_member's_sign": {"agree": 3, "disagree": 0}, "on_each_pair's_order": {"agree": 3, "disagree": 0}}, "DD-r²SCAN against HSE06": {"on_each_member's_sign": {"agree": 3, "disagree": 0}, "on_each_pair's_order": {"agree": 3, "disagree": 0}, "mean_difference": 0.5, "mean_absolute_difference_as_percent_of_the_mean_size": 4.1, "mean_absolute_difference_in_changes_between_members_as_percent_of_their_mean_size": 3.4}, "r²SCAN against HSE06": {"on_each_member's_sign": {"agree": 3, "disagree": 0}, "on_each_pair's_order": {"agree": 3, "disagree": 0}, "mean_difference": 0.3, "mean_absolute_difference_as_percent_of_the_mean_size": 2.5, "mean_absolute_difference_in_changes_between_members_as_percent_of_their_mean_size": 8.0}}}]}